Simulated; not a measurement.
{"property": "local vibrational modes of a defect", "host": "crystalline InGaZnO₄, with Ga and Zn ordered in rows", "formula": "InGaZnO4", "defect": "N on a site of O paired with a vacancy of In", "symbol": "N_O–v_In", "charge": "+2", "space_group_of_the_host": "P2/m", "series": ["Local modes of N on a site of O paired with another defect, in crystalline InGaZnO₄, with Ga and Zn ordered in rows", "Local modes of N_O–v_In in crystalline InGaZnO₄, with Ga and Zn ordered in rows, by charge", "Local modes of N_O–v_In(+2) across hosts"], "method": "Every value is calculated by DFT, and not measured, in the plane-wave PAW program VASP 6.6.1, and is in the meta-GGA r²SCAN unless it's under another method's name. The cell has 84 sites, on the lattice of r²SCAN in our DFT code, with one mean-value k-point, a cutoff of 500 eV and the PAW files Ga_d_GW, In_d, N_GW_new, O_GW_new and Zn_GW. Its charge has a uniform background, and its forces no correction for that. Each run began with a rough one in PBEsol, from neutral atoms, whose mismatch in charge can set off a BRMIX warning there. The form and spin that it starts from were the lowest at this charge in HSE06, in a search of many sites, shapes and spins in our DFT code, on an earlier build, in which this charge is stable for some Fermi levels. That leaves out states whose carrier spreads into the host's bands. Such a search misses a lower form in about 4% of cases. r²SCAN relaxed that start, and moved the light atom (N#1) by ±0.02 Å along three axes. The other force constants began as the perfect supercell's in r²SCAN, with guessed springs for new bonds. Those that a local mode needs were then calculated, by further moves along it, until at least 95% of it lay along calculated moves. That analysis is by our own code. To compare methods, the screened hybrid HSE06 and the GGAs PBEsol and RPBE were each set to relax the defect in that cell, and to move it there along the highest of those modes, up to three (only the highest of a degenerate set), allowing for a small change in their shape. All keep that one lattice. Each method's own would change its values. There is no dispersion term, spin–orbit coupling, temperature or zero-point expansion of the lattice.", "lab_check": "For modes of heavier atoms, r²SCAN passed a check against 45 measured lines in semiconductors, with none in an oxide. It found no mode for one. Its harmonic values of the rest were 2.0% off on average and 9% at worst, and its changes between defects in one host were 8% off, with the right sign in 269 of the 270 that were over 3%. HSE06 was about 2% off, and PBEsol and RPBE 3 to 4% too low. Over both H and heavier atoms, 45 isotope shifts were 4.6% off. Most of the measured lines were read in abstracts, reviews and tables, and no mode in a gap of the host's bands was among them.", "known_error": "In 95 defects in oxides, nitrides and other crystals with wide gaps, a cell of about twice this size changed local modes by 0.5% on average and 2.6% at most, but for one that relaxed otherwise. A 2×2×2 k-mesh changed those of about 120 defects by 0.2% on average and 3% at most. Harder PAW files at 950 eV changed 115 defects' modes by 0.5% on average and 7% at most. Moving every atom changed three defects' by at most 0.2%. A mode near a band's edge can count as local in one cell and not in another, and one can be missed if it's weakly localised, above all in a gap, or if it lies mostly on a displaced neighbour. Under 1,000 cm⁻¹ HSE06's values, which come from its forces, are now and then rough. ", "definitions": "A local mode here lies outside the perfect crystal's phonon bands (over 1% above their top, or in a gap and 2.5% clear of them), and has at least 30% of its kinetic energy on the light atoms and their neighbours. The defect's other atoms may have modes of their own, which are given apart, and only where they were calculated and lie over 2% above the bands. The point group is that of the atoms within about 3 Å of the defect, to 0.05 Å. Modes that it makes degenerate are given as one, at their mean, since the cell's shape and its k-points can split them, and can lower the point group too. Wavenumbers are harmonic unless they're called anharmonic, and are for each element's commonest isotope. Whether a mode shows in infrared absorption or Raman scattering isn't calculated. A light atom's force constants and own wavenumbers are with every other atom held, along its three principal axes, and aren't lines of a spectrum. Its quartiles are those of the wavenumbers among which its kinetic energy along that axis is shared once all atoms move. Inside the host's bands these are rough, since they rest mostly on the perfect crystal's force constants, and are no sharp lines. A small v is a vacancy.", "structure_in_r²SCAN": {"shape": "One N lies between the sites, with 2 O at 1.26 to 1.27 Å. A 6-fold site of In is empty, 1.08 Å from the N. A 4-fold site of O is empty, 1.85 Å from the N. The two empty sites are 2.21 Å apart. Of the host's other atoms, these have drawn together: O–In from 3.38 to 2.32 Å and In–O from 3.38 to 2.35 Å. Of the host's other atoms, these have drawn apart: Zn–O from 1.98 to 2.84 Å.", "point_group": "C1", "atoms_Å": {"N#1": "0.000 0.000 0.000", "O#2": "0.768 -0.884 -0.476", "O#3": "0.450 0.474 1.086", "O#4": "2.481 -0.182 3.346", "O#5": "0.659 2.419 -1.910"}, "largest_force_left_eV/Å": 0.007}, "electrons_in_r²SCAN": {"net_spin_μB": 0, "least_gap_within_one_spin_at_the_k_point_eV": 1.69, "energies_of_other_net_spins_above_it_unrelaxed_eV": {"2 μB": 2.02}}, "top_of_the_host's_phonon_bands_in_r²SCAN": "697 cm⁻¹, from the force constants of a perfect cell of 168 sites. Those lack the long-range field of the longest longitudinal optical waves, which may lie higher, or in a gap. Without that field a gap among the optical bands can also close, and a mode in it then isn't listed.", "local_modes": [{"r²SCAN_wavenumber_cm⁻¹": 1276, "degeneracy": 1, "lies": "83% above the host's phonon bands", "shares_of_its_kinetic_energy": {"N#1": 0.53, "O#3": 0.24, "O#2": 0.23}, "moves_for_a_longest_of_1": {"N#1": "-0.84 0.30 -0.45", "O#2": "0.43 -0.42 -0.14", "O#3": "0.29 0.16 0.53"}, "changes_of_bonds_with_those_moves": {"N#1–O#2": 1.16, "N#1–O#3": 1.19}, "isotopes_in_r²SCAN": [{"change": "¹⁵N in place of ¹⁴N at N#1", "wavenumber_cm⁻¹": 1254, "shift_cm⁻¹": -22.4}], "by_method_cm⁻¹": {"r²SCAN": 1276, "HSE06": 1382, "PBEsol": 1247, "RPBE": 1215}, "methods'_range_as_%_of_their_mean": 13.0}, {"r²SCAN_wavenumber_cm⁻¹": 1178, "degeneracy": 1, "lies": "69% above the host's phonon bands", "motion": "N#1 moves to and fro between O#2 and O#3, lengthening one distance as it shortens the other: an asymmetric stretch.", "shares_of_its_kinetic_energy": {"N#1": 0.64, "O#2": 0.18, "O#3": 0.17}, "moves_for_a_longest_of_1": {"N#1": "-0.15 0.66 0.74", "O#2": "0.28 -0.36 -0.21", "O#3": "-0.13 -0.17 -0.43"}, "changes_of_bonds_with_those_moves": {"N#1–O#2": 1.33, "N#1–O#3": -1.3}, "isotopes_in_r²SCAN": [{"change": "¹⁵N in place of ¹⁴N at N#1", "wavenumber_cm⁻¹": 1153, "shift_cm⁻¹": -25.3}], "by_method_cm⁻¹": {"r²SCAN": 1178, "HSE06": 1295, "PBEsol": 1188, "RPBE": 1134}, "methods'_range_as_%_of_their_mean": 13.4}, {"r²SCAN_wavenumber_cm⁻¹": 860, "degeneracy": 1, "lies": "23% above the host's phonon bands", "shares_of_its_kinetic_energy": {"O#2": 0.43, "O#3": 0.41, "N#1": 0.16}, "moves_for_a_longest_of_1": {"N#1": "0.54 -0.24 0.30", "O#2": "-0.11 -0.47 -0.88", "O#3": "-0.35 0.73 0.54"}, "changes_of_bonds_with_those_moves": {"N#1–O#2": 0.21, "N#1–O#3": 0.26}, "isotopes_in_r²SCAN": [{"change": "¹⁵N in place of ¹⁴N at N#1", "wavenumber_cm⁻¹": 855, "shift_cm⁻¹": -5.0}], "by_method_cm⁻¹": {"r²SCAN": 860, "HSE06": 886, "PBEsol": 839, "RPBE": 832}, "methods'_range_as_%_of_their_mean": 6.3}], "light_atoms_in_r²SCAN": [{"atom": "N#1", "neighbours_Å": {"O#2": 1.264, "O#3": 1.268}, "angle_between_them_°": 112, "principal_axes": [{"axis": "0.83 -0.28 0.48", "force_constant_eV/Å²": 51.4, "own_wavenumber_cm⁻¹": 999, "quartiles_cm⁻¹": [270, 1280, 1280]}, {"axis": "0.18 -0.68 -0.71", "force_constant_eV/Å²": 46.4, "own_wavenumber_cm⁻¹": 949, "quartiles_cm⁻¹": [170, 1180, 1180]}, {"axis": "-0.52 -0.68 0.51", "force_constant_eV/Å²": 4.15, "own_wavenumber_cm⁻¹": 284, "quartiles_cm⁻¹": [190, 270, 330]}]}], "bonds_by_method_Å": {"mean from N#1 to O#2 and O#3": {"r²SCAN": 1.266, "HSE06": 1.25, "PBEsol": 1.269, "RPBE": 1.279}}, "host_crystal": {"primitive_cell_Å": ["6.6346 0.0248 0.0275", "-1.6479 2.8543 0.0000", "1.6985 0.9806 8.6074"], "supercell_matrices": {"84 sites": [[1, 2, -1], [0, -2, -1], [-1, 2, 0]]}}, "run_times": ["r²SCAN relaxation, force constants and local modes, in VASP, in the small cell (83 atoms): 8,084 s on 16 vCPUs (AMD EPYC).", "HSE06 relaxation and displacements, in VASP, in the small cell (83 atoms): 9,759 s on 32 vCPUs (AMD EPYC).", "PBEsol relaxation and displacements, in VASP, in the small cell (83 atoms): 1,320 s on 16 vCPUs (Intel Xeon).", "RPBE relaxation and displacements, in VASP, in the small cell (83 atoms): 1,296 s on 16 vCPUs (Intel Xeon).", "r²SCAN single point at another spin, in VASP, in the small cell (83 atoms): 399 s on 16 vCPUs (AMD EPYC)."]}